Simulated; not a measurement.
{"material": "Pnma NiSi(111) on R-3m KSmS₂(10-14)", "family": "metals on semiconductors and insulators", "design": {"substrate": "KSmS2", "film": "NiSi", "fit": 1}, "method": "One abrupt interface between two stoichiometric slabs in vacuum, at 0 K, with the film strained to the substrate. Indices are on the axes of each space group's standard setting. Each crystal was relaxed beforehand in r²SCAN+rVV10 in VASP. The learned potential PET-MAD ranked its faces and endings, and with D3 chose the arrangement, and but for magnetic metals and some other magnets set the film's thinning and inner displacements and each slab's far face, which DFT holds as they are. r²SCAN+rVV10 in our DFT code (PAW, 480 eV, dipole correction) relaxed up to 6 Å on each side of the interface, and the same atoms of each slab alone, for up to three pairs of endings. The values are those of the pair with the highest work of separation less the cost of its two cuts, which is the potential's less what the bare slabs gain in DFT. Band edges are those of the unstrained bulk crystals in HSE06, plus any spin–orbit shift from r²SCAN in VASP, lined up by the atoms' potentials in each slab's middle, and followed to the interface along any field there.", "check_against_measurements": {"summary": "The barriers were compared with published measurements on 249 pairs, whatever face was measured and with a pair's two barriers related by its measured gap, and were 0.45 eV off for electrons and 0.53 for holes (root mean square), with the largest misses on wide gaps. Their differences between two substrates under one metal beat predicting none, though for electrons only narrowly without the gaps of over 5 eV, but those between two metals on one substrate didn't: they were 0.44 eV off against 0.38, though 70% of those measured at 0.2 eV or more had the right sign. The works were compared with those of 62 pairs, mostly from liquid drops on ceramics or glass and then raised by 28% (the median by which the solid metals' calculated surface energies exceed their liquids' measured surface tensions), and were 0.76 J/m² too high on average, most of all on nitrides, SiC and diamond, and their differences were worse than predicting none (1.04 against 0.54 J/m²). The dipole is unchecked. Where two metals' barriers were calculated to differ by 0.65 eV or more, the measured difference was typically a third of that, so a ranking of metals is the calculation's, and may not hold in real contacts. The 25 electron barriers that were calculated at 0.6 eV or less, with 1.5 eV or more for holes, were 0.5 eV too low on average. About a fifth of the library was added after this comparison: most of its magnets, ordered alloys and semimetals, every crystal of over 24 atoms, and those with Pr, Nd or a noble gas. Eleven electron barriers with those metals, seven of them Cr's, were then 0.77 eV off, or 0.43 without Cr on BN, which was 2.2 eV too low. Three more were stopped unfinished.", "properties": {"electron barrier": {"bar": "missed, with an error in a change of substrate of 0.63 eV, against a bar of 0.40 and 1.31 for predicting no change", "least_change_taken_as_resolved": "0.65 eV"}, "hole barrier": {"bar": "missed, with an error in a change of substrate of 0.80 eV, against a bar of 0.40 and 1.71 for predicting no change", "least_change_taken_as_resolved": "0.8 eV"}}, "failed": {"a barrier's change between two metals on one substrate": "an error of 0.44 eV, against a bar of 0.40 and 0.38 for predicting no change", "work of separation": "an error in a change of 1.04 J/m², against a bar of 0.45 and 0.54 for predicting no change"}}, "known_limit": "Against measurements of liquid metals on crystals with a gap, this method's works of separation did worse than predicting no change. They are those of ideal, clean faces, and can be many times the measured ones, above all on diamond, SiC and nitrides. Where our DFT code holds a lanthanide's 4f shell in the core, it uses pslibrary's PAW files with an added f projector. That projector was set by agreement with VASP, so a repeat in VASP isn't wholly independent.", "warnings": ["The 4f electrons of Sm are held in the core, as for a trivalent atom, by pslibrary's PAW files with an added f projector that was set by agreement with VASP.", "Nothing tests whether the two crystals would react, or whether this interface could be grown. Other faces, endings or oxygen contents can give very different values."], "caution": "Some of these results are doubtful; see the notes after them.", "substrate": {"formula": "KSmS2", "space_group": "R-3m", "lattice_lengths_A": [4.114, 4.114, 21.859], "face": "(10-14)", "cells_in_the_ending": 1, "outer_planes_before_relaxing": "KSmS, S at 0.3 Å, KSmS at 3.1 Å", "hse06_gap_eV": 3.09, "r2scan_rvv10_gap_without_spin_orbit_coupling_eV": 2.55, "spin_orbit_coupling_included": true, "bare_ionisation_energy_eV": 5.38, "bare_electron_affinity_eV": 2.28}, "film": {"formula": "NiSi", "space_group": "Pnma", "lattice_lengths_A": [5.109, 3.329, 5.567], "face": "(111)", "cells_in_the_ending": 1, "outer_planes_before_relaxing": "Ni₂, NiSi at 1.1 Å, NiSi₂ at 1.4 Å, Si at 1.8 Å", "note": "The lattice lengths are the unstrained crystal's, and the bare levels the strained film's.", "bare_work_function_eV": 4.5}, "fit": "3 cells of NiSi(111) on 3 of KSmS₂(10-14), with [1-21] along [3-2-1-1], in 107.4 Å² and 204 atoms; the film is strained by −1.0% and −4.7% in the plane and +1.9% along its normal", "values": {"electron_barrier_eV": 1.24, "hole_barrier_eV": 1.85, "work_of_separation_J_per_m2": 1.2, "shortest_distance_across_A": 2.17, "interface_dipole_eV": 0.98}, "standard_errors": {}, "definitions": {"electron_barrier_eV": "The substrate's conduction edge less the Fermi level.", "hole_barrier_eV": "The Fermi level less the substrate's valence edge.", "work_of_separation_J_per_m2": "The energy to part the interface into two relaxed slabs, with the film still strained.", "shortest_distance_across_A": "The shortest distance between an atom of the substrate and one of the film.", "interface_dipole_eV": "How far joining raises the film's levels against the substrate's, from where a common vacuum level puts them."}, "search": ["the learned potential PET-MAD, with D3's dispersion, relaxed 48 placings of 3 pairs of endings, and has a work of separation of 1.30 J/m² for this one", "KSmS₂ ends, before relaxing and in one cell of its face, in KSmS, S at 0.3 Å, KSmS at 3.1 Å", "NiSi ends, before relaxing and in one cell of its face, in Ni₂, NiSi at 1.1 Å, NiSi₂ at 1.4 Å, Si at 1.8 Å", "the potential has no spin, and was given Y in place of Sm"], "other_endings": ["in the same DFT with NiSi ending in Ni, NiSi at 0.8 Å, NiSi₂ at 1.2 Å, Si at 1.5 Å, which ranks 0.09 J/m² behind: electron barrier 1.08 eV, hole barrier 2.01 eV, dipole +1.34 eV and work of separation 0.99 J/m² (its joined cell's furthest atom, of Ni, moved 0.70 Å)", "in the same DFT with NiSi ending in NiSi, NiSi₂ at 0.4 Å, Si at 0.8 Å, Ni₂ at 1.6 Å, which ranks 0.42 J/m² behind: electron barrier 1.25 eV, hole barrier 1.84 eV, dipole +1.31 eV and work of separation 0.78 J/m² (its joined cell's furthest atom, of Ni, moved 0.70 Å)"], "bonding": "shortest distance across 2.17 Å (Ni–S, the film's atom first); contacts within 1.17 times their covalent radii and 0.7 Å of both atoms' shortest: Ni–S 4.7 per nm² at 2.17–2.30 Å, Ni–K 2.8 per nm² at 2.83–3.53 Å, Si–Sm 3.7 per nm² at 3.00–3.50 Å, Ni–Sm 0.9 per nm² at 3.11 Å, Si–K 1.9 per nm² at 3.35–3.60 Å", "structure": {"cell_A": [[4.114, 8.698, 0.0], [-8.229, 8.698, 0.0], [0.0, 0.0, 44.8]], "symbols": "S K Sm S S K Sm S S K Sm S S K Sm S S K Sm S S K Sm S S K Sm S S K Sm S S K Sm S S K Sm S S K Sm S S K Sm S S K Sm S S K Sm S S K Sm S S K Sm S S K Sm S S K Sm S S K Sm S S K Sm S S K Sm S Si Ni Si Si Ni Si Ni Ni Si Ni Si Si Ni Si Ni Ni Si Ni Si Si Ni Si Ni Ni Si Ni Si Si Ni Si Ni Ni Si Ni Si Si Ni Si Ni Ni Si Ni Si Si Ni Si Ni Ni Si Ni Si Si Ni Si Ni Ni Si Ni Si Si Ni Si Ni Ni Si Ni Si Si Ni Si Ni Ni Si Ni Si Si Ni Si Ni Ni Si Ni Si Si Ni Si Ni Ni Si Ni Si Si Ni Si Ni Ni Si Ni Si Si Ni Si Ni Ni Si Ni Si Si Ni Si Ni Ni Si Ni Si Si Ni Si Ni Ni", "substrate_atoms": 84, "positions_from_the_learned_potential_A": [[-6.17, 8.33, 6.6], [-4.11, 14.49, 6.62], [-4.11, 10.06, 6.97], [-2.06, 11.97, 6.94], [-0.0, 10.18, 9.6], [-6.17, 7.68, 9.67], [-2.06, 12.09, 9.68], [-4.12, 13.94, 9.87], [-2.06, 12.04, 12.45], [-4.11, 9.61, 12.61], [-4.11, 13.96, 12.61], [-6.17, 7.18, 12.78], [-4.11, 5.29, 15.43], [-2.06, 11.56, 15.6], [-6.17, 7.21, 15.6], [-4.11, 9.13, 15.76], [-6.17, 7.24, 18.42], [-4.11, 13.5, 18.58], [-4.11, 9.16, 18.58], [-2.06, 11.08, 18.75], [-0.03, 9.18, 21.33], [-6.17, 6.67, 21.39], [-2.08, 11.07, 21.53], [-4.15, 12.9, 21.77], [-2.09, 11.14, 24.35], [-4.07, 8.48, 24.52], [0.09, 12.93, 24.36], [-2.02, 14.73, 24.22], [2.06, 8.33, 6.6], [0.0, 5.79, 6.62], [0.0, 1.36, 6.97], [-6.17, 11.97, 6.94], [-4.11, 10.18, 9.6], [2.06, 7.68, 9.67], [-6.17, 12.09, 9.68], [-0.0, 5.24, 9.87], [-6.17, 12.04, 12.45], [0.0, 0.91, 12.61], [0.0, 5.26, 12.61], [2.06, 7.18, 12.78], [-4.11, 13.99, 15.43], [-6.17, 11.56, 15.6], [2.06, 7.21, 15.6], [0.0, 0.43, 15.76], [2.06, 7.24, 18.42], [0.0, 4.81, 18.58], [0.0, 0.46, 18.58], [-6.17, 11.08, 18.75], [-4.1, 9.17, 21.33], [2.03, 6.69, 21.51], [-6.15, 11.03, 21.51], [0.03, 4.18, 21.64], [-6.16, 10.99, 24.29], [-4.19, 17.22, 24.26], [-4.13, 12.99, 24.57], [1.93, 6.14, 24.57], [-2.06, 8.33, 6.6], [-4.11, 5.79, 6.62], [0.0, 10.06, 6.97], [-2.06, 3.27, 6.94], [-0.0, 1.49, 9.6], [-2.06, 7.68, 9.67], [-2.06, 3.39, 9.68], [-4.12, 5.24, 9.87], [-2.06, 3.34, 12.45], [0.0, 9.61, 12.61], [-4.11, 5.26, 12.61], [-2.06, 7.18, 12.78], [-0.0, 5.29, 15.43], [-2.06, 2.86, 15.6], [-2.06, 7.21, 15.6], [0.0, 9.13, 15.76], [-2.06, 7.24, 18.42], [-4.11, 4.81, 18.58], [0.0, 9.16, 18.58], [-2.06, 2.38, 18.75], [0.01, 0.46, 21.28], [-2.03, 6.69, 21.5], [-2.06, 2.34, 21.48], [0.01, 12.89, 21.64], [-2.03, 2.36, 24.17], [-0.06, 8.82, 24.51], [0.01, 4.21, 24.35], [-1.94, 6.08, 24.52], [-6.51, 11.43, 38.2], [-5.41, 13.33, 37.94], [3.39, 9.23, 37.99], [-3.7, 9.77, 37.92], [-0.45, 2.8, 37.66], [-6.33, 7.74, 37.5], [-7.07, 9.75, 36.76], [-4.96, 11.16, 36.45], [-5.76, 13.25, 35.74], [-3.28, 9.38, 35.52], [0.11, 2.56, 35.41], [3.76, 8.78, 35.3], [-6.6, 7.74, 35.11], [-5.52, 9.67, 34.93], [-6.27, 11.75, 34.17], [-4.17, 13.16, 33.94], [-3.56, 9.43, 33.23], [-7.98, 8.47, 32.99], [0.86, 4.53, 32.86], [0.44, 2.05, 32.76], [-5.8, 9.71, 32.63], [-4.72, 11.65, 32.39], [-5.49, 13.72, 31.68], [-0.64, 3.54, 31.43], [4.03, 8.54, 30.72], [-7.22, 10.48, 30.48], [-5.24, 9.42, 30.37], [1.24, 4.03, 30.2], [-4.99, 11.69, 30.09], [-1.28, 2.14, 29.82], [-3.39, 9.84, 29.22], [-6.74, 8.38, 29.06], [0.75, 1.78, 28.2], [-6.35, 12.37, 27.97], [-4.28, 11.27, 27.61], [-4.95, 8.87, 27.71], [-1.59, 1.92, 27.63], [-0.35, 3.85, 27.31], [-8.13, 8.77, 27.08], [-6.0, 10.39, 26.44], [0.35, 8.53, 38.2], [1.44, 10.43, 37.94], [-2.09, 6.33, 37.99], [3.16, 6.87, 37.92], [-1.82, 8.6, 37.66], [0.52, 4.84, 37.5], [-0.21, 6.85, 36.76], [1.9, 8.26, 36.45], [1.09, 10.35, 35.74], [-4.65, 15.18, 35.52], [-1.26, 8.36, 35.41], [-1.72, 5.88, 35.3], [0.25, 4.84, 35.11], [1.34, 6.77, 34.93], [0.59, 8.85, 34.17], [-1.43, 1.56, 33.94], [-4.94, 15.23, 33.23], [-1.12, 5.57, 32.99], [-0.51, 10.33, 32.86], [-0.93, 7.85, 32.76], [1.06, 6.81, 32.63], [2.13, 8.75, 32.39], [1.37, 10.82, 31.69], [-2.01, 9.31, 31.42], [-1.42, 5.54, 30.59], [-0.33, 7.51, 30.39], [1.68, 6.51, 30.31], [-0.12, 9.79, 30.28], [1.86, 8.8, 30.06], [-2.56, 7.77, 29.9], [-4.69, 15.73, 29.1], [0.14, 5.46, 28.83], [-0.72, 7.44, 28.0], [0.32, 9.44, 28.03], [2.15, 8.31, 27.56], [2.18, 5.83, 27.8], [-2.99, 7.66, 27.71], [-1.91, 9.58, 27.46], [-1.49, 5.74, 26.68], [0.85, 6.77, 26.45], [-5.14, 5.63, 38.2], [-4.04, 7.53, 37.94], [-3.46, 12.13, 37.99], [-2.33, 3.97, 37.92], [-3.19, 14.4, 37.66], [-0.85, 10.64, 37.5], [-1.58, 12.65, 36.76], [-3.59, 5.36, 36.45], [-4.39, 7.45, 35.74], [-1.91, 3.58, 35.52], [-2.64, 14.16, 35.41], [-3.09, 11.68, 35.3], [-1.12, 10.64, 35.11], [-0.03, 12.57, 34.93], [-4.9, 5.95, 34.17], [-2.8, 7.36, 33.94], [-2.19, 3.64, 33.23], [-2.49, 11.37, 32.99], [-5.99, 7.43, 32.86], [-2.3, 13.65, 32.76], [-0.31, 12.61, 32.63], [-3.35, 5.85, 32.39], [-4.11, 7.93, 31.7], [-3.41, 15.13, 31.44], [-2.81, 11.39, 30.72], [-1.68, 13.31, 30.5], [0.33, 12.27, 30.25], [-5.63, 6.91, 30.38], [-3.65, 5.85, 30.12], [-3.92, 13.64, 29.87], [-2.11, 4.18, 28.82], [-1.27, 11.18, 28.98], [-1.93, 13.22, 28.26], [-5.13, 6.67, 28.23], [-3.61, 5.41, 27.31], [0.43, 11.66, 27.49], [-4.1, 13.5, 27.62], [-3.11, 15.54, 27.32], [-2.11, 11.62, 26.59], [-1.72, 14.15, 26.28]], "relaxed_positions_A": [[-6.17, 8.33, 6.6], [-4.11, 14.49, 6.62], [-4.11, 10.06, 6.97], [-2.06, 11.97, 6.94], [-0.0, 10.18, 9.6], [-6.17, 7.68, 9.67], [-2.06, 12.09, 9.68], [-4.12, 13.94, 9.87], [-2.06, 12.04, 12.45], [-4.11, 9.61, 12.61], [-4.11, 13.96, 12.61], [-6.17, 7.18, 12.78], [-4.11, 5.29, 15.43], [-2.06, 11.56, 15.6], [-6.17, 7.21, 15.6], [-4.11, 9.13, 15.76], [-6.17, 7.24, 18.42], [-4.11, 13.5, 18.58], [-4.11, 9.16, 18.58], [-2.06, 11.08, 18.75], [-0.03, 9.16, 21.39], [-6.16, 6.68, 21.42], [-2.08, 11.09, 21.58], [-4.15, 12.97, 21.79], [-2.11, 11.13, 24.47], [-4.04, 8.52, 24.57], [0.13, 12.96, 24.44], [-1.99, 14.78, 24.31], [2.06, 8.33, 6.6], [0.0, 5.79, 6.62], [0.0, 1.36, 6.97], [-6.17, 11.97, 6.94], [-4.11, 10.18, 9.6], [2.06, 7.68, 9.67], [-6.17, 12.09, 9.68], [-0.0, 5.24, 9.87], [-6.17, 12.04, 12.45], [0.0, 0.91, 12.61], [0.0, 5.26, 12.61], [2.06, 7.18, 12.78], [-4.11, 13.99, 15.43], [-6.17, 11.56, 15.6], [2.06, 7.21, 15.6], [0.0, 0.43, 15.76], [2.06, 7.24, 18.42], [0.0, 4.81, 18.58], [0.0, 0.46, 18.58], [-6.17, 11.08, 18.75], [-4.08, 9.13, 21.39], [2.03, 6.71, 21.54], [-6.14, 11.04, 21.55], [0.03, 4.25, 21.66], [-6.12, 10.94, 24.35], [-4.15, 17.24, 24.33], [-4.15, 13.04, 24.67], [1.92, 6.26, 24.66], [-2.06, 8.33, 6.6], [-4.11, 5.79, 6.62], [0.0, 10.06, 6.97], [-2.06, 3.27, 6.94], [-0.0, 1.49, 9.6], [-2.06, 7.68, 9.67], [-2.06, 3.39, 9.68], [-4.12, 5.24, 9.87], [-2.06, 3.34, 12.45], [0.0, 9.61, 12.61], [-4.11, 5.26, 12.61], [-2.06, 7.18, 12.78], [0.0, 5.29, 15.43], [-2.06, 2.86, 15.6], [-2.06, 7.21, 15.6], [0.0, 9.13, 15.76], [-2.06, 7.24, 18.42], [-4.11, 4.81, 18.58], [0.0, 9.16, 18.58], [-2.06, 2.38, 18.75], [0.02, 0.42, 21.34], [-2.03, 6.7, 21.54], [-2.04, 2.35, 21.52], [0.02, 12.96, 21.67], [-2.01, 2.33, 24.25], [-0.06, 8.84, 24.51], [0.05, 4.22, 24.43], [-1.89, 6.17, 24.61], [-6.49, 11.42, 38.32], [-5.4, 13.33, 38.06], [3.41, 9.22, 38.11], [-3.68, 9.76, 38.05], [-0.43, 2.79, 37.78], [-6.32, 7.74, 37.62], [-7.05, 9.74, 36.89], [-4.94, 11.16, 36.58], [-5.75, 13.24, 35.86], [-3.27, 9.37, 35.64], [0.12, 2.56, 35.54], [3.78, 8.77, 35.42], [-6.59, 7.74, 35.23], [-5.5, 9.66, 35.05], [-6.25, 11.74, 34.3], [-4.15, 13.15, 34.06], [-3.55, 9.43, 33.35], [-7.96, 8.46, 33.11], [0.88, 4.53, 32.98], [0.46, 2.05, 32.88], [-5.78, 9.71, 32.75], [-4.71, 11.64, 32.51], [-5.51, 13.74, 31.77], [-0.62, 3.53, 31.59], [4.03, 8.53, 30.82], [-7.22, 10.47, 30.59], [-5.24, 9.44, 30.48], [1.21, 4.03, 30.29], [-4.99, 11.72, 30.18], [-1.3, 2.18, 29.97], [-3.41, 9.87, 29.29], [-6.74, 8.4, 29.15], [0.72, 1.82, 28.32], [-6.39, 12.41, 28.07], [-4.35, 11.3, 27.7], [-4.98, 8.89, 27.76], [-1.57, 1.95, 27.8], [-0.36, 3.85, 27.38], [-8.08, 8.82, 27.14], [-6.08, 10.42, 26.53], [0.36, 8.52, 38.32], [1.46, 10.43, 38.06], [-2.08, 6.32, 38.11], [3.17, 6.87, 38.05], [-1.81, 8.59, 37.78], [0.54, 4.84, 37.62], [-0.19, 6.84, 36.89], [1.91, 8.26, 36.58], [1.11, 10.34, 35.86], [-4.64, 15.17, 35.64], [-1.25, 8.36, 35.54], [-1.71, 5.87, 35.42], [0.27, 4.84, 35.23], [1.35, 6.76, 35.05], [0.6, 8.84, 34.3], [-1.41, 1.56, 34.06], [-4.92, 15.23, 33.35], [-1.1, 5.57, 33.11], [-0.49, 10.32, 32.98], [-0.91, 7.85, 32.88], [1.08, 6.81, 32.75], [2.15, 8.75, 32.51], [1.37, 10.84, 31.79], [-2.01, 9.32, 31.54], [-1.41, 5.5, 30.67], [-0.34, 7.5, 30.53], [1.66, 6.53, 30.39], [-0.13, 9.78, 30.35], [1.86, 8.82, 30.16], [-2.57, 7.79, 30.01], [-4.71, 15.75, 29.2], [0.13, 5.49, 28.89], [-0.75, 7.46, 28.12], [0.32, 9.45, 28.09], [2.2, 8.38, 27.69], [2.17, 5.88, 27.8], [-3.02, 7.72, 27.85], [-1.88, 9.59, 27.52], [-1.47, 5.76, 26.78], [0.83, 6.93, 26.54], [-5.12, 5.62, 38.32], [-4.03, 7.53, 38.06], [-3.45, 12.12, 38.11], [-2.31, 3.97, 38.05], [-3.18, 14.39, 37.78], [-0.83, 10.64, 37.62], [-1.56, 12.64, 36.89], [-3.57, 5.36, 36.58], [-4.38, 7.44, 35.86], [-1.89, 3.57, 35.64], [-2.62, 14.15, 35.54], [-3.08, 11.67, 35.42], [-1.1, 10.64, 35.23], [-0.02, 12.56, 35.05], [-4.88, 5.94, 34.3], [-2.78, 7.36, 34.06], [-2.18, 3.63, 33.35], [-2.48, 11.36, 33.11], [-5.98, 7.42, 32.98], [-2.28, 13.65, 32.88], [-0.29, 12.61, 32.75], [-3.34, 5.85, 32.51], [-4.1, 7.95, 31.81], [-3.41, 15.13, 31.57], [-2.8, 11.4, 30.82], [-1.67, 13.31, 30.61], [0.34, 12.28, 30.32], [-5.63, 6.92, 30.48], [-3.63, 5.86, 30.23], [-3.91, 13.67, 29.98], [-2.16, 4.22, 28.82], [-1.27, 11.2, 29.05], [-1.97, 13.24, 28.35], [-5.15, 6.68, 28.34], [-3.6, 5.49, 27.4], [0.42, 11.67, 27.56], [-4.13, 13.52, 27.74], [-3.11, 15.54, 27.43], [-2.2, 11.63, 26.71], [-1.69, 14.18, 26.37]], "largest_force_eV_per_A": 0.033}, "notes_on_the_results": {"warnings": ["The joined cell has rearranged, moving an atom of Ni in NiSi by 1.6 Å, and another search could end elsewhere."]}, "run_times": ["structure search with the learned potential PET-MAD and D3 (204 atoms): 812 s on 16 vCPUs (AMD EPYC).", "r²SCAN+rVV10 potentials and edges of a bulk crystal in our DFT code (4 atoms): 5 s on 16 vCPUs (AMD EPYC).", "HSE06 band edges of a bulk crystal in our DFT code (4 atoms): 26 s on 16 vCPUs (Intel Xeon).", "r²SCAN+rVV10 relaxation of a slab in our DFT code, 7 runs (84 to 204 atoms): 76 to 684 s each on 16 vCPUs (AMD EPYC, Intel Xeon).", "r²SCAN+rVV10 single point of a slab in our DFT code, 3 runs (204 atoms): 283 to 701 s each on 60 vCPUs (AMD EPYC, Intel Xeon).", "r²SCAN+rVV10 single point of a slab in our DFT code, 4 runs (84 to 120 atoms): 132 to 495 s each on 16 vCPUs (AMD EPYC, Intel Xeon)."]}